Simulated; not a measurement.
{"formula": "Ba4NpSe6", "space_group": "R-3c", "property": "Bader charges", "method": {"name": "r²SCAN+rVV10, with Bader's analysis of the density", "program": "our DFT code", "known_error": "In our tests on over 100 crystals, our DFT code's and VASP's mean charges of an element differed by 0.01 e in the median, and by about 0.3 e at most, in perchlorates, where our DFT code's match a calculation with all the electrons."}, "notes": ["A Bader charge is not an oxidation state: in a salt it's usually smaller, and in an alloy it also counts how the atoms share the space.", "Our own script averages the atoms' charges, and gives any maximum of the density on a bond between two like atoms of a non-metal or metalloid to those atoms.", "The values leave out spin–orbit coupling.", "The remaining notes are on the crystal's structure and ground state.", "A partly filled 5f shell has several states in r²SCAN, and a calculation can end in one that is up to 0.1 eV per atom above the lowest, with another gap and another ranking of the magnetic orders.", "The ground state's moments on neptunium are the spins alone, without the orbital moments that spin–orbit coupling brings. The real moments on neptunium, and their order, may be quite different, or they may vanish.", "r²SCAN puts the filled 5f levels of neptunium too high and the empty ones too low, so the real gap may be much wider than r²SCAN's.", "r²SCAN+rVV10 can choose the wrong magnetic order, or give one to a crystal that really has none."], "caution": "The crystal's structure or ground state is in some doubt; see the notes after the results.", "values": {"mean_charges_e": {"Ba": 1.46, "Np": 1.84, "Se": -1.28}, "mean_basin_volumes_Å3": {"Ba": 28.4, "Np": 19.8, "Se": 38.0}}, "structure": {"cell": {"a": 12.631, "c": 15.693}, "sites": [["Ba", "6a", 0, 0, 0.25], ["Ba", "18e", 0.3745, 0, 0.25], ["Np", "6b", 0, 0, 0], ["Se", "36f", 0.0288, 0.1949, 0.3954]], "relaxed_in": "r²SCAN+rVV10", "starting_structure": "a guess, made by putting other elements into another crystal's structure, and relaxing or resizing it with learned potentials"}, "ground_state": {"method": "r²SCAN+rVV10", "program": "our DFT code", "energy_above_hull_meV_per_atom": 0, "magnetic_order": "ferromagnetic", "kind_of_order_is_decided_in_this_method": false}, "notes_on_the_results": {"notes": ["The remaining notes are on the crystal's structure and ground state.", "The magnetic order is undecided, since the lowest states are too close to rank with confidence.", "The gap depends on the order: in r²SCAN+rVV10 and on the same k-points, another state, with opposed spins and no net moment, has a gap that is 0.19 eV wider."]}, "run_times": {"this_property": ["Our DFT code, r²SCAN+rVV10 single point with Bader charges (22 atoms, 80 k-points, spin-polarised): 4.0 min on 16 vCPUs (Intel Xeon)."]}}